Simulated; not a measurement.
{"series": "Adsorption of SiH2(NHtBu)2 on NHx-ended nitrides", "what_changes": "the nitride", "about": "These values are gathered from the members' own records, and the series may have further members that aren't given here. A pair of members is compared in the methods that have both. The methods disagree on it if two put it in opposite orders, each by more than any stated margin, and it's otherwise too close to tell if one is within that margin. Signs are counted likewise. A percentage is null where the mean size is within the margin. Agreement between methods doesn't show that they're right.", "quantities": [{"quantity": "adsorption energy, in eV", "methods_and_checks": ["Plane-wave PAW DFT, with one adsorbate in a periodic slab's cell. A learned potential proposed the poses, r²SCAN+rVV10 relaxed the best, and the other functionals took its lowest structure, which they relaxed again on metals and left as it was elsewhere, so another form may be lower in them. Each value is for the lowest structure found in which the adsorbate stays whole, counted from the clean slab and the free adsorbate, and is negative for binding. A member that reacted in every start, or in effect in its lowest structure, is missing. Reactions weren't searched for and no barrier was calculated, so a member with no remark on a lower product may be only metastable too. Members can also differ in their cell, as each one's coverage shows, and unlike surfaces in their slab's thickness and in how fully they're ended."], "members": [{"member": "β-Si₃N₄(0001) with 6.0 NH₂ and 6.0 NH per nm²", "note": "0.7 per nm²; hydrogen-bonded; its class is unchecked against measurements", "r²SCAN+rVV10": -0.72, "rev-vdW-DF2": -0.62, "RPBE-D3": -0.77, "HSE06-D3": -0.8, "ωB97M-V": -0.78}, {"member": "TiN(111), with a full layer of NH in the places of the next N", "note": "0.7 per nm²; no bond to the surface; its class is unchecked against measurements", "r²SCAN+rVV10": -0.87, "rev-vdW-DF2": -0.75, "vdW-DF2": -0.75}, {"member": "GaN(0001), with NH₂ on three in four of the top Ga atoms and NH₃ on the rest", "note": "1.0 per nm²; hydrogen-bonded; its class is unchecked against measurements", "r²SCAN+rVV10": -0.78, "rev-vdW-DF2": -0.68, "RPBE-D3": -0.75, "HSE06-D3": -0.82, "ωB97M-V": -0.86}], "agreement": {"margin": 0.05, "all methods": {"on_each_member's_sign": {"agree": 3, "disagree": 0}, "on_each_pair's_order": {"agree": 2, "disagree": 0, "too_close_to_tell": 1}}, "rev-vdW-DF2 against r²SCAN+rVV10": {"on_each_member's_sign": {"agree": 3, "disagree": 0}, "on_each_pair's_order": {"agree": 3, "disagree": 0}, "mean_difference": 0.107, "mean_absolute_difference_as_percent_of_the_mean_size": 13.5, "mean_absolute_difference_in_changes_between_members_as_percent_of_their_mean_size": 13.3}, "RPBE-D3 against r²SCAN+rVV10": {"on_each_member's_sign": {"agree": 2, "disagree": 0}, "on_each_pair's_order": {"agree": 0, "disagree": 0, "too_close_to_tell": 1}, "mean_difference": -0.01, "mean_absolute_difference_as_percent_of_the_mean_size": 5.3, "mean_absolute_difference_in_changes_between_members_as_percent_of_their_mean_size": 133.3}, "HSE06-D3 against r²SCAN+rVV10": {"on_each_member's_sign": {"agree": 2, "disagree": 0}, "on_each_pair's_order": {"agree": 0, "disagree": 0, "too_close_to_tell": 1}, "mean_difference": -0.06, "mean_absolute_difference_as_percent_of_the_mean_size": 8.0, "mean_absolute_difference_in_changes_between_members_as_percent_of_their_mean_size": 66.7}, "ωB97M-V against r²SCAN+rVV10": {"on_each_member's_sign": {"agree": 2, "disagree": 0}, "on_each_pair's_order": {"agree": 1, "disagree": 0}, "mean_difference": -0.07, "mean_absolute_difference_as_percent_of_the_mean_size": 9.3, "mean_absolute_difference_in_changes_between_members_as_percent_of_their_mean_size": 33.3}}}]}